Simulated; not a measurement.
{"property": "nucleation of a metal on a surface: a small cluster, flat against heaped", "metal": "Au", "atoms": 6, "substrate": "monolayer MoTe₂", "series": ["Au clusters on monolayer MoTe₂, by the number of atoms", "Clusters of 6 atoms on monolayer MoTe₂, by the metal", "Clusters of 6 Au atoms, by the substrate"], "slab": "It's one free-standing layer. Its cell has 48 atoms.", "method": "Plane-wave PAW DFT, with a dipole correction, a 2×2 k-mesh and 0.03 eV of Gaussian smearing, from which the energies are extrapolated to none. r²SCAN+rVV10 (cutoff 450 eV) chose the structures. PBEsol (420 eV) and rev-vdW-DF2 (420 eV) relaxed those again wherever they give a value, with no wider search. Each of these has its own lattice constant. HSE06+D3(BJ) (420 eV) gives single points on r²SCAN+rVV10's structures. In the DFT code each final energy had a search for lower electronic states with collinear spins, which doesn't try every magnetic order. There is no spin–orbit, zero-point or thermal term, and no vibrations were calculated. The free atom is in each method's lowest state, which needn't be the real atom's.", "search": "The learned potentials PET-MAD-S v1.6.0 and PET-OMat-S v1.0.0 (with D3) and a third one relaxed 510 random, grown and altered starts, and any that split or came within 4.3 Å of its periodic image was dropped. r²SCAN+rVV10 at 450 eV on a 1×1 k-mesh shifted off Γ began to relax 22 of their low structures, and went on with 8, of which 4 had the full settings. A potential also chose some of the relaxations' steps, but every structure here ends on DFT's own forces (at most 0.06 eV/Å, or 0.08 in the other relaxed methods).", "definitions": "A cluster is heaped if an atom sits on top of others, or stands over 1.2 Å above one and clearly further from the slab, so an upright one counts. Any other is called flat, and can be tilted, puckered or even three-dimensional. Either may be a saddle. One under which a bond of the slab has parted counts apart, as reacted. Reactions, alloying and defects weren't searched for. But for their difference, the energies are of the lower of flat and heaped, and a positive binding is a gain.", "known_errors": "This method missed our own marks against measurements. In r²SCAN+rVV10, dimers' binding on metals had a median error of 47% (0.09 eV; always guessing the measured median gives 34%), too strong in 6 of 14, with the right sign in 10 of 11 changes over 0.1 eV. Lone atoms' binding, nearly all on metals, had a median error of 26% (0.53 eV; always guessing the measured median gives 15%), too strong in 21 of 26, with the right sign in 48 of 62 changes over 0.1 eV. Whether the flat cluster of six is the lower gave the observed wetting in 50 of 59 pairs, and wrongly said 'wets' in 9 and 'does not wet' in 0, while guessing that metals alone are wetted gets 50. No nitride, silica or passivated face was among these. A search of twice the effort from another seed, on 25 random pairs of this sort, ended over 0.1 eV lower for 8 of 129 structures and as much higher for 1 (by at most 1.2 eV, or 11% of that one's binding against free atoms). It found 6 forms that the first hadn't, and missed 3. With a denser mesh (and a metal one layer thicker) or a wider sheet, the binding per atom of 12 clusters of four against free atoms moved by at most 0.09 eV (2%). Heaped less flat moved by at most 0.11 eV (10% of its mean size), but for one case whose new search missed the lowest heap, by 2.0 eV.", "doubts": ["Some of these results are doubtful; see the notes after them."], "note": "Its flat form's atoms differ in height by 1.0 Å, so that form isn't a level layer.", "energies_eV": {"heaped less flat, for the whole cluster (positive if flat is lower)": {"r²SCAN+rVV10": 0.08, "PBEsol": -0.02, "rev-vdW-DF2": 0.11, "HSE06+D3(BJ)": 0.03}, "binding per atom, against lone adatoms": {"r²SCAN+rVV10": 1.2, "PBEsol": 1.12, "rev-vdW-DF2": 1.07, "HSE06+D3(BJ)": 1.1}, "binding of the last atom, against a lone adatom": {"r²SCAN+rVV10": 1.96, "PBEsol": 1.85, "rev-vdW-DF2": 1.78}, "energy per atom over the bulk metal": {"r²SCAN+rVV10": 1.23, "PBEsol": 1.13, "rev-vdW-DF2": 1.03}, "binding per atom, against free atoms": {"r²SCAN+rVV10": 2.59, "PBEsol": 2.61, "rev-vdW-DF2": 2.34, "HSE06+D3(BJ)": 2.48}, "binding against two clusters, of 4 and 2 atoms": {"r²SCAN+rVV10": 1.86, "PBEsol": 1.82, "rev-vdW-DF2": 1.5, "HSE06+D3(BJ)": 1.95}, "binding against two clusters, of 3 and 3 atoms": {"r²SCAN+rVV10": 2.47, "PBEsol": 2.36, "rev-vdW-DF2": 2.16}}, "agreement_on_the_sign": {"heaped less flat, for the whole cluster (positive if flat is lower)": "too close to tell, as a value is within 0.05 eV of zero", "binding per atom, against lone adatoms": "all 4 methods agree"}, "structures_in_r²SCAN+rVV10": {"surface_cell_ang": [[14.16, 0.0], [7.08, 12.26]], "flat": {"shape": "three-dimensional", "raised_atoms": 0, "distances_between_neighbours_ang": [2.62, 2.62, 2.66, 2.66, 2.71, 2.71, 2.71, 2.73, 2.73], "each_atom's_nearest_in_the_slab_ang": ["Te 2.72", "Te 2.73", "Te 3.41", "Te 3.41", "Te 2.73", "Te 2.73"], "heights_over_the_clean_slab's_highest_atom_but_H_ang": [2.48, 2.42, 3.38, 3.38, 2.59, 2.42], "largest_move_of_a_slab_atom_but_H_ang": 0.04, "bader_charge_e": -0.59, "atoms'_Hirshfeld_moments_muB": [0.0, 0.0, 0.0, 0.0, 0.0, 0.0], "moment_of_the_cell_muB": 0.0, "highest_filled_and_lowest_empty_level_on_the_mesh_from_the_vacuum_eV": [-5.49, -4.39], "binding_within_the_cluster_lifted_off_and_frozen_eV": 12.32, "binding_of_that_frozen_cluster_to_the_slab_eV": 3.24, "distance_to_its_periodic_image_ang": 8.8, "atoms_from_its_middle_ang": ["Au 2.43 1.40 -0.30", "Au -2.51 1.67 -0.36", "Au -0.07 1.52 0.60", "Au 1.28 -0.82 0.60", "Au -1.32 -0.77 -0.19", "Au 0.19 -3.00 -0.36"], "nearest_slab_atoms_ang": ["Te 3.35 1.93 -2.81", "Te -1.99 -1.15 -2.81", "Te -0.20 -4.21 -2.78", "Te -3.75 1.93 -2.78", "Te 1.59 -1.13 -2.78", "Te -0.18 1.94 -2.78"]}, "heaped": {"shape": "three-dimensional", "raised_atoms": 1, "distances_between_neighbours_ang": [2.67, 2.67, 2.67, 2.68, 2.69, 2.75, 2.76, 2.76, 2.84, 2.85], "each_atom's_nearest_in_the_slab_ang": ["Te 3.74", "Te 2.75", "Te 2.67", "Te 3.04, Te 3.07, Te 3.14", "Te 2.67", "Te 2.77"], "heights_over_the_clean_slab's_highest_atom_but_H_ang": [3.68, 2.48, 2.48, 2.3, 2.48, 2.47], "largest_move_of_a_slab_atom_but_H_ang": 0.06, "bader_charge_e": -0.63, "atoms'_Hirshfeld_moments_muB": [0.0, 0.0, 0.0, 0.0, 0.0, 0.0], "moment_of_the_cell_muB": 0.0, "highest_filled_and_lowest_empty_level_on_the_mesh_from_the_vacuum_eV": [-5.39, -4.41], "binding_within_the_cluster_lifted_off_and_frozen_eV": 11.81, "binding_of_that_frozen_cluster_to_the_slab_eV": 3.67, "distance_to_its_periodic_image_ang": 9.6, "atoms_from_its_middle_ang": ["Au -0.04 0.03 1.03", "Au -1.73 -1.67 -0.17", "Au 0.99 -2.13 -0.16", "Au -2.06 1.14 -0.35", "Au 2.33 0.28 -0.16", "Au 0.51 2.35 -0.18"], "nearest_slab_atoms_ang": ["Te 1.46 -2.86 -2.68", "Te 3.24 0.22 -2.68", "Te -2.14 -2.82 -2.63", "Te 1.39 3.31 -2.63", "Te -3.86 0.26 -2.63", "Te -0.31 0.21 -2.69", "Te -2.12 3.28 -2.64"]}}, "states_in_HSE06+D3(BJ)": {"flat": {"moment_of_the_cell_muB": 0.0, "highest_filled_and_lowest_empty_level_on_the_mesh_from_the_vacuum_eV": [-5.56, -4.15]}, "heaped": {"moment_of_the_cell_muB": 0.0, "highest_filled_and_lowest_empty_level_on_the_mesh_from_the_vacuum_eV": [-5.43, -4.19]}, "clean slab": {"band_edges_from_the_vacuum_on_a_3x3_mesh_through_Gamma_eV": [-5.21, -3.7]}, "D3's_part_of_heaped_less_flat_which_can_jump_with_coordination_eV": -0.17}, "lone_adatom": {"binding_against_the_free_atom_eV": {"r²SCAN+rVV10": 1.39, "PBEsol": 1.49, "rev-vdW-DF2": 1.27, "HSE06+D3(BJ)": 1.38}, "in_r²SCAN+rVV10": {"each_atom's_nearest_in_the_slab_ang": ["Te 2.87, Te 2.87, Te 2.87"], "heights_over_the_clean_slab's_highest_atom_but_H_ang": [2.01], "largest_move_of_a_slab_atom_but_H_ang": 0.03, "bader_charge_e": -0.23, "atoms'_Hirshfeld_moments_muB": [0.4], "moment_of_the_cell_muB": 1.0, "highest_filled_and_lowest_empty_level_on_the_mesh_from_the_vacuum_eV": [-4.78, -4.42]}}, "free_atom's_unpaired_electrons": {"r²SCAN+rVV10": 1.0, "PBEsol": 1.0, "rev-vdW-DF2": 1.0, "HSE06+D3(BJ)": 1.0}, "bulk_metal_cohesive_energy_eV": {"r²SCAN+rVV10": 3.82, "PBEsol": 3.73, "rev-vdW-DF2": 3.37}, "clean_slab_in_r²SCAN+rVV10": {"band_edges_from_the_vacuum_on_a_3x3_mesh_through_Gamma_eV": [-5.07, -3.9]}, "other_runs": "Those of the lone adatom, the clean slab and the other references are in this pair's record of two atoms, and each smaller cluster's in its own.", "notes_on_the_results": {"doubts": ["The program questioned the state or energy of the flat cluster of 5 in r²SCAN+rVV10 (unconfirmed_state), the flat cluster of 5 in rev-vdW-DF2 (unconfirmed_state), the heaped cluster of 5 in PBEsol (unconfirmed_state) and the heaped cluster of 5 in rev-vdW-DF2 (unconfirmed_state)."]}, "run_times": ["relaxations with a learned potential, and not DFT, 5 runs (54 atoms): 1 to 17 s each on one shared H100.", "search for a cluster's structures on the learned potential PET-MAD-S v1.6.0 (54 atoms): 425 s on 8 vCPUs (AMD EPYC).", "search for a cluster's structures on the learned potential PET-OMat-S v1.0.0 (54 atoms): 341 s on 8 vCPUs (AMD EPYC).", "r²SCAN+rVV10 points of a first look at a cluster, in the DFT code, 8 runs (54 atoms): 135 to 280 s each on 8 vCPUs (AMD EPYC, AMD EPYC 9755, Intel Xeon).", "r²SCAN+rVV10 points of a first look at a cluster (first steps chosen on PET-MAD-S v1.6.0, corrected to them), in the DFT code, 8 runs (54 atoms): 144 to 362 s each on 8 vCPUs (AMD EPYC, AMD EPYC 9755, Intel Xeon).", "r²SCAN+rVV10 points of a first look at a cluster (first steps chosen on PET-OMat-S v1.0.0, corrected to them), in the DFT code, 6 runs (54 atoms): 131 to 201 s each on 8 vCPUs (AMD EPYC, AMD EPYC 9755, Intel Xeon).", "r²SCAN+rVV10 points that relax a cluster (first steps chosen on PET-MAD-S v1.6.0, corrected to them), in the DFT code (54 atoms): 43 s on 8 vCPUs (AMD EPYC).", "r²SCAN+rVV10 points that relax a cluster, with the search for lower states (first steps chosen on PET-OMat-S v1.0.0, corrected to them), in the DFT code, 2 runs (54 atoms): 425 to 1,289 s each on 16 vCPUs (AMD EPYC, Intel Xeon).", "r²SCAN+rVV10 points that relax a cluster, with the search for lower states, in the DFT code (54 atoms): 375 s on 16 vCPUs (AMD EPYC).", "r²SCAN+rVV10 points that relax a cluster, with the search for lower states (first steps chosen on PET-MAD-S v1.6.0, corrected to them), in the DFT code (54 atoms): 282 s on 16 vCPUs (AMD EPYC).", "PBEsol points that relax a cluster, with the search for lower states, in the DFT code (54 atoms): 169 s on 16 vCPUs (Intel Xeon).", "rev-vdW-DF2 points that relax a cluster, with the search for lower states, in the DFT code (54 atoms): 189 s on 16 vCPUs (Intel Xeon).", "HSE06+D3(BJ) single point of a cluster on its slab, with the search for lower states, in the DFT code, 2 runs (54 atoms): 1,239 to 1,536 s each on 32 vCPUs (AMD EPYC).", "r²SCAN+rVV10 single points of a cluster lifted off its slab, with the search for lower states, in the DFT code, 2 runs (6 atoms): 85 to 87 s each on 8 vCPUs (Intel Xeon).", "PBEsol points that relax a cluster, with the search for lower states (first steps chosen on PET-OMat-S v1.0.0, corrected to them), in the DFT code (54 atoms): 331 s on 16 vCPUs (Intel Xeon).", "rev-vdW-DF2 points that relax a cluster, with the search for lower states (first steps chosen on PET-OMat-S v1.0.0, corrected to them), in the DFT code (54 atoms): 154 s on 16 vCPUs (AMD EPYC)."]}